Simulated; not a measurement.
{"formula": "Cm(OH)2Cl", "space_group": "P2_1/m", "property": "effective masses", "method": {"name": "r²SCAN without spin–orbit coupling or phonons, as the bare bands' conductivity masses, averaged over each edge's carriers at 300 K", "program": "The DFT code and BoltzTraP2 26.3.1"}, "notes": ["A carrier's mass is the harmonic mean over directions.", "The distance to the next band is the least at one k-point, among the states within 0.1 eV of the edge.", "The masses are averaged over magnetic domains.", "The moments are held in their order, which a real crystal may have lost at 300 K. Another order, even of nearly the same energy, can halve or double a heavy mass.", "Values are capped at 50 mₑ. A heavier mass is only rough, and the interpolation's noise can make it far too light.", "In reality an actinide's 5f bands are much changed by spin–orbit coupling and by correlation, which are left out, so the figures for any edge that is made of them are only a rough guide.", "The remaining notes are on the crystal's structure and ground state.", "Nearly all the compounds of Cm from which the hull is built are copies of like elements' compounds, so a missing competing phase is likelier than usual.", "The gap in r²SCAN is typically 20 to 30% too narrow, by our tests.", "With spin–orbit coupling a gap in r²SCAN is usually too narrow, so it needn't be nearer the real one than the gap without.", "r²SCAN can choose the wrong magnetic order, or give one to a crystal that really has none."], "caution": "Some of these results are doubtful; see the notes after them.", "values": {"electron_mass_mₑ": "over 50", "electron_masses_by_direction_mₑ": {"along a": "over 50", "normal to the ab plane": "over 50", "along b": "over 50"}, "electron_density_of_states_mass_mₑ": 30, "effective_density_of_conduction_states_at_300_K_per_cm3": 4.1e+21, "distance_to_the_next_conduction_band_of_its_spin_eV": 0.0, "hole_mass_mₑ": 11, "hole_masses_by_direction_mₑ": {"at 2° from a": 7.0, "along b": 8.3, "at 2° from the normal to the ab plane": "over 50"}, "hole_density_of_states_mass_mₑ": 10, "effective_density_of_valence_states_at_300_K_per_cm3": 7.9e+20, "distance_to_the_next_valence_band_of_its_spin_eV": 0.06}, "structure": {"cell": {"a": 6.196, "b": 3.852, "c": 6.813, "beta": 112.82}, "sites": [["Cm", "2e", 0.1894, 0.25, 0.3655], ["O", "2e", 0.0752, 0.25, 0.6643], ["O", "2e", 0.6019, 0.25, 0.4192], ["H", "2e", 0.2002, 0.25, 0.8038], ["H", "2e", 0.6153, 0.25, 0.2827], ["Cl", "2e", 0.7464, 0.25, 0.941]], "relaxed_in": "r²SCAN", "starting_structure": "a guess, made by putting other elements into another crystal's structure, with its cell estimated from like compounds, by learned potentials and a fit to DFT's volumes"}, "ground_state": {"method": "r²SCAN", "program": "dft", "energy_above_hull_meV_per_atom": 0, "magnetic_order": "antiferromagnetic"}, "notes_on_the_results": {"notes": ["Electrons: 64 mₑ along a, 94 normal to the ab plane and 130 along b, with a harmonic mean of 88. Their density-of-states mass, with all bands and valleys, is 29.7 mₑ. At the edge's own wavevector, the next band of its spin lies 0.03 eV higher. Among the states within 0.1 eV of the edge, that vertical distance falls to zero.", "Holes: 6.96 mₑ at 2° from a, 8.26 along b and 81 at 2° from the normal to the ab plane, with a harmonic mean of 10.8. Their density-of-states mass, with all bands and valleys, is 9.96 mₑ. At the edge's own wavevector, the next band of its spin lies 0.21 eV lower. Among the states within 0.1 eV of the edge, that vertical distance falls to about 0.06 eV.", "The magnetic cell is twice as large as the crystal's primitive cell. That folds the bands, so the next band can be the same one, brought from another wavevector."], "on_the_method": {"known_error": "We have no test on magnets or on bands as narrow as its electrons' and holes', whose masses depend strongly on the functional, and whose real carriers often hop as small polarons."}}, "run_times": {"this_property": ["r²SCAN single point with band energies, 5 runs (24 atoms, 144 k-points, spin-polarised): from 40 s (bands at 1 k-point) to 3.1 min (bands at 320 k-points) on 16 vCPUs (Intel Xeon), summing to 8.6 min.", "BoltzTraP2, band interpolation and Boltzmann transport (24 atoms, 46 bands, 363 irreducible k-points): 11 s on 4 vCPUs (AMD EPYC).", "Together these used 2.3 vCPU-hours."]}}